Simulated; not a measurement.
{"formula": "Sr2AlGe", "space_group": "Amm2", "property": "orbital make-up of the electronic states", "method": {"name": "r²SCAN, with Löwdin's projections of the states", "program": "our DFT code", "known_error": "In our tests on 61 crystals, our DFT code and VASP agreed within 0.05 eV on a centre and 1 point on a share nine times in ten, but another choice of orbitals often changes a share by 10 to 60% of itself, and typically moves a centre by 0.1 eV, or by 0.3 for an early metal's d and 0.7 for a metal's p."}, "notes": ["Our DFT code projects the states on free atoms' orbitals, made orthogonal by Löwdin's method, and our own script averages over energy, so counts and shares are approximate.", "A shell's centre is the mean energy of the middle 80% of its filled states, over all its element's atoms, and its marks are the means around their 10% and 90% points. Its count includes its share of the bonds, so a formally empty shell has one too.", "Energies are from the Fermi level, and states are counted down to −17 eV. A shell may have gaps between its marks, so its centre is a mean and needn't be a level. Weight in a distant band can pull a mark far out, and the centre too.", "Densities of states are of both spins, and are converged to about 5%, except beside narrow peaks and in dips. Those at the Fermi level are averaged over about 0.1 eV, so beside a steep edge they take in its tail.", "The rest of the states lies in shells that aren't named, such as most elements' outer s, or in no orbital, as between the atoms. Most metals' empty p shells aren't projected on, so their neighbours' counts and shares take in part of that weight.", "The empty d shell of Sr is projected on for the shares, and not for the counts.", "The d shell of Sr is wide enough to take in part of the neighbours' states, so its weight at the Fermi level can be too high."], "structure": {"cell": {"a": 4.305, "b": 4.797, "c": 11.97}, "sites": [["Sr", "2a", 0, 0, 0], ["Sr", "2b", 0.5, 0, 0.282], ["Al", "2a", 0, 0, 0.6979], ["Ge", "2b", 0.5, 0, 0.5722]], "relaxed_in": "r²SCAN", "starting_structure": "a guess, made by putting other elements into a known structure and scaling its cell"}, "values": {"filled_shells": {"Al 3p": {"electrons_per_atom": 2.7, "centre_eV": -1.58, "lower_mark_eV": -6.0, "upper_mark_eV": -0.3}, "Ge 4s": {"electrons_per_atom": 1.5, "centre_eV": -8.07, "lower_mark_eV": -8.9, "upper_mark_eV": -4.2}, "Ge 4p": {"electrons_per_atom": 3.8, "centre_eV": -1.79, "lower_mark_eV": -4.3, "upper_mark_eV": -0.6}}, "states_at_the_fermi_level_per_eV_per_atom": 0.36, "mean_states_per_eV_per_atom_in_ranges_from_the_fermi_level": {"−1.5 to 0 eV": 0.67, "−0.3 to 0 eV": 0.44, "0 to 0.3 eV": 0.33, "0 to 1.5 eV": 0.5}, "shares_at_the_fermi_level_percent": {"Sr 4d": 48, "Al 3p": 34, "Ge 4p": 13, "the rest": 5}, "states_at_the_fermi_level_per_eV_per_atom_of_its_element": {"Sr 4d": 0.34, "Al 3p": 0.49, "Ge 4s": 0.001, "Ge 4p": 0.18}}, "ground_state": {"method": "r²SCAN", "program": "our DFT code", "energy_above_hull_meV_per_atom": 32, "magnetic_order": "none"}, "notes_on_the_results": {"notes": ["Within 1.5 eV of the Fermi level the density of states, per eV and atom and averaged over about 0.1 eV, is highest (1.03) at −0.85 eV. It stays above half of that from −2.03 to −0.58 eV, which reaches beyond those 1.5 eV. Within 1.5 eV of the Fermi level it is lowest (0.32) at +0.15 eV."]}, "run_times": {"this_property": ["Our DFT code, r²SCAN single point with density of states, 2 runs (4 atoms, 8×8×8 k-mesh, 15×15×15 k-mesh for the density of states): 31 to 35 s each on 16 vCPUs (Intel Xeon).", "Of these, the runs added for the analysis of the shells (methods run: r²SCAN) used 8.3 vCPU-minutes.", "Of these, the runs added for the analysis of the Fermi level (methods run: r²SCAN) used 9.3 vCPU-minutes.", "A calculation may also rest on runs that weren't added for it."]}}